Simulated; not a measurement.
{"material": "P6₃/mmc Zr₂InN(0001) on I4₁/a SrWO₄(101)", "family": "metals on semiconductors and insulators", "design": {"substrate": "SrWO4", "film": "Zr2InN", "fit": 1}, "method": "One abrupt interface between two stoichiometric slabs in vacuum, at 0 K, with the film strained to the substrate. Indices are on the axes of each space group's standard setting. Each crystal was relaxed beforehand in r²SCAN+rVV10 in VASP. The learned potential PET-MAD ranked its faces and endings, and with D3 chose the arrangement, and but for magnetic metals and some other magnets set the film's thinning and inner displacements and each slab's far face, which DFT holds as they are. r²SCAN+rVV10 in our DFT code (PAW, 480 eV, dipole correction) relaxed up to 6 Å on each side of the interface, and the same atoms of each slab alone, for up to three pairs of endings. The values are those of the pair with the highest work of separation less the cost of its two cuts, which is the potential's less what the bare slabs gain in DFT. Band edges are those of the unstrained bulk crystals in HSE06, plus any spin–orbit shift from r²SCAN in VASP, lined up by the atoms' potentials in each slab's middle, and followed to the interface along any field there.", "check_against_measurements": {"summary": "The barriers were compared with published measurements on 249 pairs, whatever face was measured and with a pair's two barriers related by its measured gap, and were 0.45 eV off for electrons and 0.53 for holes (root mean square), with the largest misses on wide gaps. Their differences between two substrates under one metal beat predicting none, though for electrons only narrowly without the gaps of over 5 eV, but those between two metals on one substrate didn't: they were 0.44 eV off against 0.38, though 70% of those measured at 0.2 eV or more had the right sign. The works were compared with those of 62 pairs, mostly from liquid drops on ceramics or glass and then raised by 28% (the median by which the solid metals' calculated surface energies exceed their liquids' measured surface tensions), and were 0.76 J/m² too high on average, most of all on nitrides, SiC and diamond, and their differences were worse than predicting none (1.04 against 0.54 J/m²). The dipole is unchecked. Where two metals' barriers were calculated to differ by 0.65 eV or more, the measured difference was typically a third of that, so a ranking of metals is the calculation's, and may not hold in real contacts. The 25 electron barriers that were calculated at 0.6 eV or less, with 1.5 eV or more for holes, were 0.5 eV too low on average. About a fifth of the library was added after this comparison: most of its magnets, ordered alloys and semimetals, every crystal of over 24 atoms, and those with Pr, Nd or a noble gas. Eleven electron barriers with those metals, seven of them Cr's, were then 0.77 eV off, or 0.43 without Cr on BN, which was 2.2 eV too low. Three more were stopped unfinished.", "properties": {"electron barrier": {"bar": "missed, with an error in a change of substrate of 0.63 eV, against a bar of 0.40 and 1.31 for predicting no change", "least_change_taken_as_resolved": "0.65 eV"}, "hole barrier": {"bar": "missed, with an error in a change of substrate of 0.80 eV, against a bar of 0.40 and 1.71 for predicting no change", "least_change_taken_as_resolved": "0.8 eV"}}, "failed": {"a barrier's change between two metals on one substrate": "an error of 0.44 eV, against a bar of 0.40 and 0.38 for predicting no change", "work of separation": "an error in a change of 1.04 J/m², against a bar of 0.45 and 0.54 for predicting no change"}}, "known_limit": "Against measurements of liquid metals on crystals with a gap, this method's works of separation did worse than predicting no change. They are those of ideal, clean faces, and can be many times the measured ones, above all on diamond, SiC and nitrides. Our DFT code often warns that a k-mesh, which is shifted off Γ, lacks the crystal's symmetry. For 107 bulk crystals with that warning, the HSE06 gaps were within 0.1 eV of VASP's. Its effect on the slabs is untested.", "warnings": ["Nothing tests how far the two crystals would react in time, or whether this interface could be grown. Other faces, endings or oxygen contents can give very different values."], "caution": "Some of these results are doubtful; see the notes after them.", "substrate": {"formula": "SrWO4", "space_group": "I4_1/a", "lattice_lengths_A": [5.406, 5.406, 11.843], "face": "(101)", "cells_in_the_ending": 1, "outer_planes_before_relaxing": "SrO, O at 0.5 Å, O at 0.9 Å, WO at 1.4 Å", "on_the_relaxed_bare_face": "each element's outermost atom lies at a depth of 0.0 Å for O, 0.3 Å for Sr and 1.2 Å for W", "hse06_gap_eV": 5.95, "r2scan_rvv10_gap_without_spin_orbit_coupling_eV": 4.91, "spin_orbit_coupling_included": true, "bare_ionisation_energy_eV": 6.68, "bare_electron_affinity_eV": 0.73}, "film": {"formula": "Zr2InN", "space_group": "P6_3/mmc", "lattice_lengths_A": [3.285, 3.285, 14.876], "face": "(0001)", "cells_in_the_ending": 1, "outer_planes_before_relaxing": "Zr, N at 1.3 Å, Zr at 2.5 Å", "on_the_relaxed_bare_face": "each element's outermost atom lies at a depth of 0.0 Å for Zr, 1.3 Å for N and 5.1 Å for In", "note": "The lattice lengths are the unstrained crystal's, and the bare levels the strained film's.", "bare_work_function_eV": 4.61}, "fit": "8 cells of Zr₂InN(0001) on 2 of SrWO₄(101), with [1-100] along [010], in 70.4 Å² and 160 atoms; the film is strained by −0.9% and −5.0% in the plane and +2.1% along its normal", "values": {"electron_barrier_eV": 1.52, "hole_barrier_eV": 4.43, "work_of_separation_J_per_m2": 1.94, "shortest_distance_across_A": 2.09, "interface_dipole_eV": 2.36}, "standard_errors": {}, "definitions": {"electron_barrier_eV": "The substrate's conduction edge less the Fermi level.", "hole_barrier_eV": "The Fermi level less the substrate's valence edge.", "work_of_separation_J_per_m2": "The energy to part the interface into two relaxed slabs, with the film still strained.", "shortest_distance_across_A": "The shortest distance between an atom of the substrate and one of the film.", "interface_dipole_eV": "How far joining raises the film's levels against the substrate's, from where a common vacuum level puts them."}, "search": ["the learned potential PET-MAD, with D3's dispersion, relaxed 32 placings of 2 pairs of endings, and has a work of separation of 1.23 J/m² for this one", "SrWO₄ ends, before relaxing and in one cell of its face, in SrO, O at 0.5 Å, O at 0.9 Å, WO at 1.4 Å", "Zr₂InN ends, before relaxing and in one cell of its face, in Zr, N at 1.3 Å, Zr at 2.5 Å"], "other_endings": ["in the same DFT with Zr₂InN ending in In, Zr at 2.5 Å, which ranks 1.56 J/m² behind: electron barrier 2.11 eV, hole barrier 3.83 eV, dipole +1.20 eV and work of separation 0.40 J/m², with a bare work function of 4.05 eV for Zr₂InN and In–O nearest across (its joined cell's furthest atom, of O, moved 0.48 Å)"], "bonding": "shortest distance across 2.09 Å (Zr–O, the film's atom first); contacts within 1.17 times their covalent radii and 0.7 Å of both atoms' shortest: Zr–O 17.1 per nm² at 2.09–2.34 Å, Zr–W 1.4 per nm² at 2.60 Å", "structure": {"cell_A": [[5.406, 0.0, 0.0], [0.0, 13.018, 0.0], [0.0, 0.0, 46.08]], "symbols": "Sr O O O W O O W O O O Sr Sr O O O W O O W O O O Sr Sr O O O W O O W O O O Sr Sr O O O W O O W O O O Sr Sr O O O W O O W O O O Sr Sr O O O W O O W O O O Sr Sr O O O W O O W O O O Sr Sr O O O W O O W O O O Sr In Zr N Zr In Zr N Zr In Zr N Zr In Zr N Zr In Zr N Zr In Zr N Zr In Zr N Zr In Zr N Zr In Zr N Zr In Zr N Zr In Zr N Zr In Zr N Zr In Zr N Zr In Zr N Zr In Zr N Zr In Zr N Zr", "substrate_atoms": 96, "positions_from_the_learned_potential_A": [[2.77, 1.38, 6.79], [1.64, 5.99, 6.5], [3.36, 3.72, 6.91], [0.71, 2.72, 7.43], [2.7, 5.18, 7.67], [4.09, 6.29, 7.99], [4.14, 1.23, 8.78], [0.01, 2.46, 9.03], [1.88, 4.8, 9.23], [4.62, 3.89, 9.76], [1.32, 1.89, 10.1], [5.4, 6.25, 10.23], [2.7, 3.59, 11.46], [4.13, 1.47, 11.57], [3.48, 5.98, 11.94], [0.78, 5.08, 12.35], [0.0, 0.9, 12.69], [1.27, 2.12, 12.98], [4.13, 3.49, 13.62], [0.0, 4.71, 13.92], [4.63, 0.53, 14.26], [4.63, 6.14, 14.66], [1.27, 4.14, 15.03], [2.7, 2.02, 15.15], [2.7, 5.83, 16.38], [4.13, 3.72, 16.49], [0.78, 1.71, 16.86], [3.48, 0.82, 17.27], [0.0, 3.14, 17.61], [1.27, 4.36, 17.9], [4.13, 5.74, 18.54], [2.7, 0.45, 18.84], [4.63, 2.77, 19.17], [1.93, 1.88, 19.58], [1.12, 6.39, 20.13], [2.7, 4.19, 19.88], [5.34, 1.64, 21.34], [3.93, 5.52, 21.46], [0.96, 4.07, 21.55], [3.43, 2.85, 22.84], [0.14, 5.47, 22.29], [3.44, 0.21, 22.89], [1.07, 1.45, 23.65], [2.8, 1.59, 23.96], [5.34, 4.71, 23.88], [3.1, 3.06, 25.5], [3.41, 0.42, 25.52], [5.05, 11.86, 23.99], [0.06, 7.89, 6.79], [4.34, 12.5, 6.5], [0.66, 10.23, 6.91], [3.41, 9.23, 7.43], [5.41, 11.69, 7.67], [1.38, 12.8, 7.99], [1.44, 7.74, 8.78], [2.71, 8.97, 9.03], [4.58, 11.31, 9.23], [1.92, 10.4, 9.76], [4.02, 8.4, 10.1], [2.7, 12.76, 10.23], [5.41, 10.1, 11.46], [1.43, 7.98, 11.57], [0.78, 12.49, 11.94], [3.48, 11.59, 12.35], [2.7, 7.41, 12.69], [3.98, 8.63, 12.98], [1.43, 10.0, 13.62], [2.7, 11.22, 13.92], [1.93, 7.03, 14.26], [1.93, 12.65, 14.66], [3.98, 10.64, 15.03], [0.0, 8.53, 15.15], [5.41, 12.34, 16.38], [1.43, 10.23, 16.49], [3.48, 8.22, 16.86], [0.78, 7.33, 17.27], [2.7, 9.65, 17.61], [3.98, 10.87, 17.9], [1.43, 12.24, 18.54], [0.0, 6.96, 18.84], [1.93, 9.28, 19.17], [4.63, 8.38, 19.58], [3.96, 12.92, 19.97], [5.4, 10.79, 19.97], [2.87, 8.04, 21.38], [1.15, 12.4, 21.7], [3.86, 10.66, 21.95], [1.31, 9.81, 22.15], [2.27, 11.26, 22.54], [1.4, 6.73, 22.88], [4.43, 7.22, 23.19], [0.27, 7.93, 24.4], [2.16, 11.32, 24.36], [4.92, 9.59, 24.76], [2.04, 8.41, 24.75], [2.93, 5.16, 23.93], [0.44, 4.88, 39.58], [4.96, 6.52, 37.03], [4.06, 4.89, 35.76], [0.46, 4.89, 34.46], [5.0, 6.52, 31.96], [0.44, 4.89, 29.5], [4.05, 4.86, 28.25], [5.0, 6.51, 26.86], [0.44, 8.13, 39.58], [4.96, 9.78, 37.03], [4.06, 8.15, 35.76], [0.46, 8.15, 34.46], [5.0, 9.77, 31.96], [0.48, 8.15, 29.43], [4.08, 8.14, 28.14], [4.97, 9.78, 26.83], [3.15, 6.51, 39.58], [2.25, 8.15, 37.03], [1.36, 6.52, 35.76], [3.16, 6.52, 34.46], [2.29, 8.15, 31.96], [3.18, 6.54, 29.48], [1.38, 6.53, 28.2], [2.29, 8.05, 26.71], [0.44, 11.39, 39.58], [4.96, 0.01, 37.03], [4.06, 11.4, 35.76], [0.46, 11.4, 34.46], [5.0, 0.01, 31.96], [0.47, 11.38, 29.44], [4.02, 11.39, 28.16], [4.94, 0.04, 27.04], [3.15, 9.76, 39.58], [2.25, 11.4, 37.03], [1.36, 9.78, 35.76], [3.16, 9.78, 34.46], [2.29, 11.4, 31.96], [3.14, 9.77, 29.39], [1.37, 9.77, 28.03], [2.23, 11.5, 26.64], [0.44, 1.62, 39.58], [4.96, 3.27, 37.03], [4.06, 1.64, 35.76], [0.46, 1.64, 34.46], [5.0, 3.26, 31.96], [0.43, 1.64, 29.5], [4.01, 1.7, 28.22], [4.89, 3.29, 26.87], [3.15, 13.02, 39.58], [2.25, 1.64, 37.03], [1.36, 0.01, 35.76], [3.16, 0.01, 34.46], [2.29, 1.64, 31.96], [3.15, 13.0, 29.49], [1.38, 13.0, 28.21], [2.22, 1.66, 26.96], [3.15, 3.25, 39.58], [2.25, 4.89, 37.03], [1.36, 3.27, 35.76], [3.16, 3.27, 34.46], [2.29, 4.89, 31.96], [3.14, 3.26, 29.53], [1.32, 3.25, 28.24], [2.23, 4.87, 27.04]], "relaxed_positions_A": [[2.77, 1.38, 6.79], [1.64, 5.99, 6.5], [3.36, 3.72, 6.91], [0.71, 2.72, 7.43], [2.7, 5.18, 7.67], [4.09, 6.29, 7.99], [4.14, 1.23, 8.78], [0.01, 2.46, 9.03], [1.88, 4.8, 9.23], [4.62, 3.89, 9.76], [1.32, 1.89, 10.1], [5.4, 6.25, 10.23], [2.7, 3.59, 11.46], [4.13, 1.47, 11.57], [3.48, 5.98, 11.94], [0.78, 5.08, 12.35], [0.0, 0.9, 12.69], [1.27, 2.12, 12.98], [4.13, 3.49, 13.62], [0.0, 4.71, 13.92], [4.63, 0.53, 14.26], [4.63, 6.14, 14.66], [1.27, 4.14, 15.03], [2.7, 2.02, 15.15], [2.7, 5.83, 16.38], [4.13, 3.72, 16.49], [0.78, 1.71, 16.86], [3.48, 0.82, 17.27], [0.0, 3.14, 17.61], [1.27, 4.36, 17.9], [4.13, 5.74, 18.54], [2.7, 0.45, 18.84], [4.63, 2.77, 19.17], [1.93, 1.88, 19.58], [1.36, 6.45, 19.89], [2.68, 4.25, 19.96], [5.34, 1.5, 21.52], [4.33, 6.12, 21.02], [1.05, 4.15, 21.8], [1.48, 1.7, 23.61], [-0.39, 5.16, 22.34], [3.49, -0.13, 23.09], [0.4, -0.59, 24.73], [2.07, 0.19, 24.39], [3.97, 3.66, 22.31], [3.54, 2.81, 25.93], [3.5, -0.29, 25.81], [5.02, 10.24, 23.97], [0.06, 7.89, 6.79], [4.34, 12.5, 6.5], [0.66, 10.23, 6.91], [3.41, 9.23, 7.43], [5.41, 11.69, 7.67], [1.38, 12.8, 7.99], [1.44, 7.74, 8.78], [2.71, 8.97, 9.03], [4.58, 11.31, 9.23], [1.92, 10.4, 9.76], [4.02, 8.4, 10.1], [2.7, 12.76, 10.23], [5.41, 10.1, 11.46], [1.43, 7.98, 11.57], [0.78, 12.49, 11.94], [3.48, 11.59, 12.35], [2.7, 7.41, 12.69], [3.98, 8.63, 12.98], [1.43, 10.0, 13.62], [2.7, 11.22, 13.92], [1.93, 7.03, 14.26], [1.93, 12.65, 14.66], [3.98, 10.64, 15.03], [0.0, 8.53, 15.15], [5.41, 12.34, 16.38], [1.43, 10.23, 16.49], [3.48, 8.22, 16.86], [0.78, 7.33, 17.27], [2.7, 9.65, 17.61], [3.98, 10.87, 17.9], [1.43, 12.24, 18.54], [0.0, 6.96, 18.84], [1.93, 9.28, 19.17], [4.63, 8.38, 19.58], [3.98, 12.92, 19.95], [5.4, 10.79, 20.01], [2.68, 8.08, 21.26], [1.34, 12.39, 21.41], [3.78, 10.45, 21.84], [1.2, 9.85, 22.18], [2.3, 11.33, 22.52], [0.94, 6.13, 23.42], [3.95, 5.95, 23.73], [-0.15, 7.02, 24.88], [2.45, 10.87, 24.43], [3.94, 8.38, 25.35], [1.19, 8.4, 25.25], [2.3, 4.03, 24.01], [0.84, 4.29, 39.75], [5.35, 5.93, 37.2], [4.46, 4.3, 35.93], [0.85, 4.3, 34.63], [5.39, 5.93, 32.12], [0.85, 4.3, 29.7], [4.43, 4.26, 28.46], [5.36, 5.88, 27.21], [0.84, 7.54, 39.75], [5.35, 9.19, 37.2], [4.46, 7.56, 35.93], [0.85, 7.56, 34.63], [5.39, 9.18, 32.12], [0.86, 7.62, 29.61], [4.4, 7.56, 28.35], [5.32, 9.09, 27.03], [3.54, 5.92, 39.75], [2.65, 7.56, 37.2], [1.75, 5.93, 35.93], [3.56, 5.93, 34.63], [2.69, 7.56, 32.12], [3.55, 5.97, 29.67], [1.76, 5.98, 28.44], [2.55, 7.54, 26.82], [0.84, 10.8, 39.75], [5.35, -0.58, 37.2], [4.46, 10.81, 35.93], [0.85, 10.81, 34.63], [5.39, -0.58, 32.12], [0.84, 10.8, 29.51], [4.4, 10.83, 28.19], [5.39, -0.53, 26.79], [3.54, 9.17, 39.75], [2.65, 10.81, 37.2], [1.75, 9.19, 35.93], [3.56, 9.19, 34.63], [2.69, 10.81, 32.12], [3.5, 9.21, 29.54], [1.76, 9.19, 28.13], [2.62, 10.9, 26.76], [0.84, 1.04, 39.75], [5.35, 2.68, 37.2], [4.46, 1.05, 35.93], [0.85, 1.05, 34.63], [5.39, 2.68, 32.12], [0.85, 1.01, 29.6], [4.47, 1.04, 28.32], [5.27, 2.73, 27.11], [3.54, 12.43, 39.75], [2.65, 1.05, 37.2], [1.75, -0.58, 35.93], [3.56, -0.58, 34.63], [2.69, 1.05, 32.12], [3.55, 12.4, 29.52], [1.76, 12.4, 28.21], [2.62, 1.17, 27.1], [3.54, 2.66, 39.75], [2.65, 4.3, 37.2], [1.75, 2.68, 35.93], [3.56, 2.68, 34.63], [2.69, 4.3, 32.12], [3.55, 2.64, 29.7], [1.73, 2.71, 28.44], [2.62, 4.29, 27.24]], "largest_force_eV_per_A": 0.042}, "notes_on_the_results": {"warnings": ["The joined cell has rearranged, moving an atom of Sr in SrWO₄ by 3.0 Å, and another search could end elsewhere.", "The crystals have begun to react or mix, and the values include that. These atoms have lost at least half of their shortest bonds to their own crystal, and are bonded to the other: 1 O of SrWO₄ (from W to Zr)."]}, "run_times": ["structure search with the learned potential PET-MAD and D3 (160 atoms): 348 s on 16 vCPUs (AMD EPYC).", "r²SCAN+rVV10 potentials and edges of a bulk crystal in our DFT code (12 atoms): 6 s on 16 vCPUs (AMD EPYC).", "HSE06 band edges of a bulk crystal in our DFT code (12 atoms): 15 s on 16 vCPUs (Intel Xeon).", "r²SCAN+rVV10 relaxation of a slab in our DFT code, 7 runs (64 to 160 atoms): 75 to 2,984 s each on 16 vCPUs (Intel Xeon).", "r²SCAN+rVV10 single point of a slab in our DFT code, 2 runs (160 atoms): 408 to 461 s each on 60 vCPUs (Intel Xeon).", "r²SCAN+rVV10 single point of a slab in our DFT code, 3 runs (64 to 96 atoms): 165 to 203 s each on 16 vCPUs (Intel Xeon)."]}